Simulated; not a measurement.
{"property": "ideal tensile strength", "host": "SnO", "host_structure": "litharge", "load": "tension along [1 1 0]", "series": ["Ideal strengths of litharge SnO", "The ideal strength of litharge crystals in tension along [1 1 0]"], "definition": "The crystal is stretched along [1 1 0], which is z, with its atoms and the other five stresses relaxed. The x axis is along [0 0 1]. The ideal strength is the first peak of the true stress against the engineering strain, along a path that keeps the cell's periodicity and the symmetry that the load leaves. It is an upper bound for a crystal with no defects, and real ones usually fail far below it.", "method": "r²SCAN+rVV10, rev-vdW-DF2 and optB88-vdW each relaxed the crystal and followed its own path, in VASP 6.6.1 (a patched build), in a cell of 4 atoms with 1,728 k-points and Gaussian smearing of 0.1 eV. All values are from plane waves to 600 eV and the PAW datasets Sn_d_GW and O_GW_new. Stresses were corrected for the basis's Pulay stress. An optimiser of ours relaxed whatever the load's symmetry leaves free, until what was left should change the stress by about 1% or 0.02 GPa, though a point, even the peak, can be some 6% high where the crystal is about to give way. The highest point was then nudged, within that symmetry, and relaxed again more tightly. A fall of under 2% or 0.03 GPa isn't counted as a peak. The peak is the highest calculated point, so its strain can be off by half a step, and its stress can be about 2% low. HSE06 is a single point at r²SCAN+rVV10's peak, on 108 k-points. Its stress is the slope of its energy along that path, with r²SCAN+rVV10's change to the finer mesh added, so it only estimates its own peak. It has no dispersion. The runs had no spin, and at the highest stress a start from parallel moments found no lower state. r²SCAN+rVV10's path was tested near its highest stress, and further back if it was unstable there. The test took the phonons by finite displacements (Phonopy), at the 8 wavevectors of a supercell of 32 atoms with 32 k-points, and long waves in every direction from the elastic constants under that stress. It misses instabilities at other wavevectors, and any that has healed by that strain. Wavevectors are in the conventional cell's reciprocal vectors. A long wave's stiffness isn't given where a phonon at Γ is imaginary. Gaps are those on the k-mesh. There is no spin–orbit coupling, zero-point motion or temperature.", "known_errors": "On the cases calculated so far, the main method missed its check against published measurements, most of them taken from abstracts or at second hand: the limit in tension should be at least the strength of the best whiskers, nanowires and sheets, and was 2.4 times that at the median of 31 axes. But it was over 10% below in 5, mostly fcc metals along [1 1 0], whose measurements are themselves doubtful. Over all, the order was right in 84% of the pairs whose measurements differ by over 30%. In a sample of cases, a finer k-mesh with less smearing moved most peaks by under 1%, but several metals' by up to 7%. Where a curve pauses, the mesh can also decide whether that pause counts as the first peak, and so change the value severalfold. Single points in a second code, our DFT code, on the same structures gave most peak stresses within 2%, and all over 1 GPa within 6%. Where PBEsol's peak was estimated in the same way as HSE06's, as a test, it missed that functional's own by 1% at the median, but by over 10% in a few cases. ", "doubts": ["Some of these results are doubtful; see the notes after them."], "peak_stress_GPa": {"r2SCAN+rVV10": 27.1, "rev-vdW-DF2": 39.0, "optB88-vdW": 38.2, "HSE06": 30.3}, "agreement": "The methods span 11.9 GPa, or 35% of their mean size.", "strain_at_the_peak_percent": {"r2SCAN+rVV10": 26.3, "rev-vdW-DF2": 55.0, "optB88-vdW": 51.9}, "how_the_path_ends": {"r2SCAN+rVV10, rev-vdW-DF2 and optB88-vdW": "The stress passes through a smooth peak."}, "earlier_instability": "In r²SCAN+rVV10 the path becomes unstable at about 9.2% strain and 14.1 GPa, which is 52% of its highest stress, by a long elastic wave that runs along about (0, -1, 0) in x, y and z and moves the atoms along (0, 0, 1). Beyond that the crystal would leave this path. It may fail there, or turn into a less symmetric form that carries more, which wasn't followed.", "peak_stress_over_modulus_under_this_load_r2SCAN+rVV10": 0.144, "unstrained_crystal": {"space_group": "P4/nmm (129)", "conventional_cell_to_which_the_indices_refer": {"r2SCAN+rVV10": {"a_ang": 3.799, "c_ang": 4.776}, "rev-vdW-DF2": {"a_ang": 3.844, "c_ang": 4.871}, "optB88-vdW": {"a_ang": 3.857, "c_ang": 4.931}}, "modulus_under_this_load_from_the_elastic_constants_r2SCAN+rVV10_GPa": 189, "the_same_from_a_parabola_through_the_path's_first_three_points_r2SCAN+rVV10_GPa": 188, "structure_r2SCAN+rVV10": {"cell_ang": [[0.0, 2.686, 2.686], [0.0, -2.686, 2.686], [4.776, 0.0, 0.0]], "atoms_ang": ["Sn 1.148 -1.343 1.343", "Sn 3.628 1.343 1.343", "O 0.000 0.000 0.000", "O 0.000 0.000 2.686"]}}, "path_r2SCAN+rVV10": {"columns": ["strain_percent", "stress_GPa", "energy_meV_per_atom", "volume_change_percent", "strain_along_x_percent", "strain_along_y_percent", "the_O–O_bond_that_stretches_most_ang", "space_between_layers_ang", "gap_eV"], "rows": ["0.0 | 0.01 | 0.0 | 0.0 | 0.0 | 0.0 | 2.686 | 2.48 | 0.0", "1.0 | 1.85 | 1.0 | 0.6 | -0.4 | 0.0 | 2.713 | 2.474 | 0.13", "2.5 | 4.47 | 6.1 | 1.5 | -0.9 | 0.0 | 2.753 | 2.469 | 0.25", "5.0 | 8.46 | 23.3 | 3.1 | -1.8 | 0.0 | 2.821 | 2.46 | 0.45", "7.5 | 12.0 | 50.3 | 4.6 | -2.8 | 0.1 | 2.888 | 2.449 | 0.66", "10.0 | 15.2 | 85.9 | 6.1 | -3.7 | 0.2 | 2.955 | 2.438 | 0.8", "12.5 | 18.0 | 128.9 | 7.3 | -5.0 | 0.4 | 3.022 | 2.415 | 0.88", "15.0 | 20.5 | 178.0 | 8.4 | -6.4 | 0.7 | 3.089 | 2.389 | 0.94", "17.5 | 22.6 | 232.4 | 9.1 | -8.1 | 1.1 | 3.156 | 2.353 | 0.95", "20.0 | 24.5 | 290.7 | 9.3 | -10.3 | 1.5 | 3.224 | 2.299 | 0.87", "22.5 | 26.0 | 351.7 | 9.0 | -12.9 | 2.2 | 3.291 | 2.229 | 0.69", "25.0 | 26.8 | 413.9 | 7.5 | -16.7 | 3.2 | 3.358 | 2.141 | 0.32", "26.3 | 27.1 | 447.0 | 6.3 | -19.1 | 3.9 | 3.394 | 2.083 | 0.0", "27.5 | 26.7 | 474.9 | 4.0 | -22.2 | 4.9 | 3.425 | 2.014 | 0.0", "28.1 | 26.6 | 489.3 | 2.8 | -23.8 | 5.3 | 3.442 | 1.979 | 0.0", "28.7 | 21.6 | 500.4 | -5.4 | -33.8 | 11.1 | 3.459 | 1.986 | 0.0", "30.0 | 22.7 | 521.6 | -5.8 | -35.0 | 11.6 | 3.492 | 2.052 | 0.0"]}, "tests_of_stability_r2SCAN+rVV10": {"columns": ["strain_percent", "lowest_phonon", "stiffness_of_the_softest_long_wave_GPa"], "rows": ["10.0 | 0.91 THz at q = (0.25, -0.25, 0.5) | -0.7", "12.5 | 1.80i THz at q = (0.5, 0.5, 0) | -2.8", "15.0 | 3.27i THz at q = (0.5, 0.5, 0) | -5.4", "25.0 | 7.13i THz at Γ | –"]}, "path_rev-vdW-DF2_strain_percent_and_stress_GPa": "0.0 0.0; 1.0 1.59; 2.5 3.84; 5.0 7.28; 7.5 10.3; 10.0 13.1; 12.5 15.5; 15.0 17.6; 17.5 19.4; 20.0 20.9; 22.5 22.0; 25.0 22.5; 26.2 22.4; 27.5 22.6; 30.0 23.5; 32.5 25.4; 35.0 27.7; 37.5 30.0; 38.8 31.2; 39.4 31.7; 40.0 32.1; 40.6 32.8; 41.2 33.3; 41.9 33.8; 42.5 34.2; 43.1 34.7; 43.8 35.1; 44.4 35.5; 45.0 36.0; 45.6 36.3; 46.2 36.6; 46.9 36.9; 47.5 37.2; 48.1 37.4; 48.8 37.6; 49.4 37.9; 50.0 37.9; 52.5 38.4; 54.0 38.8; 54.5 38.9; 55.0 39.0; 55.4 38.5; 55.6 38.5; 55.9 38.5; 56.2 38.5", "path_optB88-vdW_strain_percent_and_stress_GPa": "0.0 -0.01; 1.0 1.54; 2.5 3.75; 5.0 7.12; 7.5 10.1; 10.0 12.8; 12.5 15.2; 15.0 17.3; 17.5 19.1; 20.0 20.6; 22.5 21.9; 25.0 22.8; 27.5 23.3; 30.0 23.7; 32.5 25.2; 35.0 27.3; 37.5 29.4; 38.8 30.6; 39.4 31.1; 40.0 31.5; 40.6 32.2; 41.2 32.7; 41.9 33.1; 42.5 33.5; 42.8 34.0; 43.1 34.2; 43.8 34.8; 44.4 35.2; 45.0 35.2; 46.2 36.4; 47.5 36.7; 50.0 37.8; 51.2 38.1; 51.9 38.2; 52.5 38.2; 55.0 38.0; 57.5 37.6; 60.0 37.4", "at_the_highest_stress_r2SCAN+rVV10": {"space_group": "Cmme (67)", "stresses_xx_yy_zz_yz_xz_xy_GPa_tension_positive": [0.02, 0.07, 27.1, 0.0, 0.0, 0.0], "bonds_in_the_cell_with_their_lengths_unstrained_and_here_ang": ["2 O–O: 2.69 to 3.39", "8 Sn–O: 2.22 to 2.37", "2 O–O: 2.69 to 2.79"], "structure": {"cell_ang": [[0.0, 2.792, 3.394], [0.0, -2.792, 3.394], [3.865, 0.0, 0.0]], "atoms_ang": ["Sn 0.891 -1.396 1.697", "Sn 2.974 1.396 1.697", "O 0.000 0.000 0.000", "O 0.000 0.000 3.394"]}}, "gaps_there_on_HSE06's_mesh_eV": {"HSE06": 0.5, "r2SCAN+rVV10": 0.18}, "notes_on_the_results": {"doubts": ["In rev-vdW-DF2 the structure changes abruptly, or the stress dips, just past 25.0% strain and 22.5 GPa, so its highest stress may be another form's.", "In optB88-vdW the structure changes abruptly, or the stress dips, just past 42.5% strain and 33.5 GPa, so its highest stress may be another form's.", "The functionals peak at very different strains, so they may not fail in the same way."]}, "run_times": ["r²SCAN+rVV10 relaxation of the crystal, in VASP (4 atoms): 630 s on 16 vCPUs (AMD EPYC).", "r²SCAN+rVV10 relaxations along the path, in VASP, 4 runs (4 atoms): 670 to 1,429 s each on 16 vCPUs (AMD EPYC, Intel Xeon).", "r²SCAN+rVV10 single point at the peak, and a trial of moments, in VASP (4 atoms): 527 s on 16 vCPUs (AMD EPYC).", "HSE06 single point at the peak, in VASP (4 atoms): 915 s on 32 vCPUs (Intel Xeon).", "r²SCAN+rVV10 single point at the peak, in VASP (4 atoms): 41 s on 16 vCPUs (AMD EPYC).", "r²SCAN+rVV10 phonons and stiffness of the unstrained crystal, in VASP (32 atoms): 4,164 s on 32 vCPUs (AMD EPYC).", "r²SCAN+rVV10 phonons and stiffness of the strained crystal, in VASP, 4 runs (32 atoms): 3,978 to 5,581 s each on 32 vCPUs (AMD EPYC).", "rev-vdW-DF2 relaxation of the crystal, in VASP (4 atoms): 248 s on 16 vCPUs (AMD EPYC).", "rev-vdW-DF2 relaxations along the path, in VASP, 8 runs (4 atoms): 505 to 2,440 s each on 16 vCPUs (AMD EPYC, Intel Xeon).", "optB88-vdW relaxation of the crystal, in VASP (4 atoms): 227 s on 16 vCPUs (AMD EPYC).", "optB88-vdW relaxations along the path, in VASP, 4 runs (4 atoms): 676 to 1,313 s each on 16 vCPUs (AMD EPYC, Intel Xeon)."]}